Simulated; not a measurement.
{"material": "amorphous Ge₃₅Sb₁₂S₅₃", "family": "chalcogenide glasses", "design": {"Ge": 35, "As": 0, "Sb": 12, "Si": 0, "Ga": 0, "chalcogens": {"S": 100}}, "nominal_atomic_percent": {"Ge": 35, "Sb": 12, "S": 53.0}, "method": "One small cell of this glass, which a learned potential quenched from the melt. r²SCAN-D3 in the DFT code relaxed the atoms without spin, in a cell whose volume the potential had set, and HSE06 was run on the result. A gap lies between a cell's highest filled and lowest empty levels at Γ. The gap without tail states leaves about four orbitals per hundred atoms out of each band. The formation energy is from the elements' crystals, with no correction. The quench is many orders of magnitude faster than any real melt's, and the glass has no hydrogen or pores, so a deposited film may be denser or lighter. This composition may crystallise or unmix when it is really melted. In tests r²SCAN-D3 lowered the potential's resting cells by 20 to 75 meV/atom, so the potential's structures are approximate.", "check_against_measurements": "None of these values has been checked against measurements.", "atoms_in_the_cell": {"Ge": 28, "S": 43, "Sb": 10}, "shows_crystalline_order": false, "formation_energy_ev_per_atom": -0.183, "r2scan_gap_ev": 0.487, "r2scan_gap_without_tail_states_ev": 1.598, "hse06_gap_ev": 0.635, "hse06_gap_without_tail_states_ev": 2.017, "relaxation": {"converged": true, "steps": 17, "energy_change_ev": -2.493, "largest_force_left_ev_per_angstrom": 0.05}, "structure_from_the_learned_potential": {"cubic_cell_side_angstrom": 12.853, "positions_angstrom": {"Ge": [[5.27, 1.493, 12.426], [2.082, 0.091, 4.151], [2.828, 7.717, 8.701], [7.908, 4.5, 12.106], [2.607, 9.087, 3.93], [12.164, 12.597, 11.453], [11.655, 1.799, 1.759], [6.703, 1.916, 3.6], [1.137, 4.746, 1.553], [6.44, 3.496, 8.972], [2.906, 11.87, 0.753], [12.124, 2.811, 8.884], [9.782, 10.453, 3.395], [11.119, 0.467, 6.293], [9.568, 11.282, 8.701], [5.999, 6.863, 10.658], [2.2, 12.097, 9.614], [7.252, 9.021, 7.493], [3.031, 7.942, 1.712], [5.615, 6.421, 6.419], [6.599, 7.322, 2.057], [0.754, 6.432, 7.864], [3.582, 2.641, 2.744], [1.124, 5.177, 10.942], [4.835, 8.351, 4.957], [8.522, 0.245, 1.589], [8.501, 1.823, 8.95], [9.103, 2.382, 11.419]], "S": [[5.714, 4.367, 5.552], [7.748, 12.475, 9.209], [11.862, 5.769, 11.312], [1.274, 4.299, 8.799], [4.222, 1.529, 4.664], [0.024, 10.031, 5.837], [9.05, 10.214, 6.805], [3.297, 9.418, 12.785], [1.253, 0.864, 10.794], [9.877, 11.385, 1.217], [1.109, 10.143, 9.716], [5.503, 2.908, 1.593], [11.956, 4.104, 2.174], [5.323, 9.808, 6.663], [7.861, 5.66, 2.866], [4.718, 6.138, 8.514], [7.701, 0.753, 12.388], [3.271, 11.169, 3.103], [8.041, 5.799, 10.225], [11.436, 12.441, 8.364], [4.698, 6.448, 1.289], [7.767, 6.979, 6.802], [9.357, 2.146, 2.359], [4.387, 12.036, 10.022], [6.648, 9.071, 9.7], [10.027, 9.902, 10.406], [6.428, 9.014, 3.476], [2.553, 4.534, 3.318], [2.237, 12.528, 7.412], [11.251, 1.974, 12.157], [2.524, 6.902, 10.892], [0.546, 11.379, 0.59], [1.977, 1.27, 2.023], [10.446, 4.516, 8.273], [10.937, 8.441, 3.16], [4.341, 2.382, 8.408], [0.971, 6.975, 1.352], [1.865, 3.762, 12.522], [0.358, 6.38, 5.637], [6.814, 12.57, 2.873], [5.756, 3.538, 11.266], [8.02, 8.031, 0.432], [12.489, 2.369, 6.476]], "Sb": [[9.461, 6.052, 1.049], [11.349, 8.108, 5.583], [0.892, 9.257, 12.059], [10.63, 3.972, 5.83], [3.525, 3.533, 6.258], [8.777, 1.775, 6.183], [4.662, 12.78, 7.665], [12.104, 11.768, 4.296], [7.925, 10.336, 11.555], [11.242, 6.817, 9.16]]}}, "structure_relaxed_by_dft": {"cubic_cell_side_angstrom": 12.853, "positions_angstrom": {"Ge": [[5.287, 1.565, 12.189], [1.886, 12.836, 4.227], [2.839, 7.903, 8.543], [8.244, 4.27, 12.629], [2.585, 9.04, 4.097], [12.334, 12.364, 11.523], [11.565, 1.772, 1.875], [6.645, 1.964, 3.503], [1.054, 4.763, 1.481], [6.618, 3.856, 9.105], [2.91, 11.788, 0.836], [11.987, 3.036, 8.788], [9.611, 10.52, 3.656], [11.048, 0.547, 6.352], [9.445, 11.46, 8.909], [6.472, 6.537, 11.308], [2.182, 12.032, 9.54], [7.203, 8.933, 7.683], [3.244, 7.865, 1.934], [5.631, 6.508, 6.084], [6.804, 7.206, 2.08], [0.713, 6.65, 7.856], [3.498, 2.443, 2.66], [1.178, 5.354, 10.835], [5.002, 8.52, 4.796], [8.467, 0.183, 1.543], [8.481, 2.022, 8.987], [9.385, 2.316, 11.442]], "S": [[5.811, 4.458, 5.262], [7.598, 12.717, 8.934], [11.941, 6.057, 11.156], [1.168, 4.446, 8.733], [4.345, 1.582, 4.572], [12.702, 10.047, 6.155], [9.14, 9.981, 7.258], [3.452, 9.306, 0.1], [1.442, 0.699, 10.927], [9.841, 11.322, 1.418], [1.087, 10.095, 9.831], [5.335, 2.862, 1.48], [11.824, 4.211, 2.085], [5.465, 9.844, 6.588], [8.245, 5.747, 2.939], [4.164, 5.986, 7.712], [7.807, 0.674, 12.26], [3.233, 11.147, 3.219], [8.356, 5.47, 10.55], [11.337, 12.538, 8.483], [4.821, 6.266, 1.611], [7.681, 6.912, 6.933], [9.275, 2.124, 2.293], [4.396, 11.864, 9.708], [6.435, 8.735, 9.792], [9.564, 10.41, 10.866], [6.636, 9.051, 3.284], [2.426, 4.315, 3.206], [2.048, 12.575, 7.358], [11.431, 1.675, 12.333], [2.732, 6.911, 10.743], [0.578, 11.188, 0.662], [1.848, 1.111, 2.006], [10.389, 4.697, 8.045], [10.992, 8.602, 3.247], [4.463, 2.378, 8.243], [1.113, 6.979, 1.529], [1.723, 3.836, 12.394], [0.474, 6.442, 5.627], [6.702, 12.603, 2.772], [5.562, 3.577, 11.166], [7.871, 7.751, 0.17], [12.463, 2.452, 6.404]], "Sb": [[9.853, 6.113, 0.994], [11.355, 8.042, 5.57], [1.101, 9.093, 12.128], [10.628, 3.867, 5.419], [3.716, 3.691, 6.295], [8.741, 1.902, 6.222], [4.529, 0.001, 7.448], [12.053, 11.7, 4.48], [7.18, 10.659, 11.266], [11.075, 6.899, 8.967]]}}, "run_times": ["a learned potential's quench at 0.5 K/ps in LAMMPS, 4 melts to a run, 4 runs (400 atoms): 7,122 to 7,160 s each on 4 vCPUs (AMD EPYC).", "a learned potential's quench of 6 small cells in LAMMPS (81 atoms): 266 s on 4 vCPUs (AMD EPYC).", "r²SCAN-D3 relaxation, 6 runs (80 to 83 atoms): 101 to 202 s each on 16 vCPUs (AMD EPYC).", "r²SCAN-D3 single point, 6 runs (80 to 83 atoms): 11 to 12 s each on 16 vCPUs (AMD EPYC).", "HSE06 single point, 6 runs (80 to 83 atoms): 23 to 33 s each on 16 vCPUs (AMD EPYC)."]}